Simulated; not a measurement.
{"material": "Fm-3m Pt(111) on R3m MoS₂(0001)", "family": "metals on semiconductors and insulators", "design": {"substrate": "MoS2 R3m", "film": "Pt", "fit": 1}, "method": "One abrupt interface between two stoichiometric slabs in vacuum, at 0 K, with the film strained to the substrate. Indices are on the axes of each space group's standard setting. Each crystal was relaxed beforehand in r²SCAN+rVV10 in VASP. The learned potential PET-MAD ranked its faces and endings, and with D3 chose the arrangement, and but for magnetic metals and some other magnets set the film's thinning and inner displacements and each slab's far face, which DFT holds as they are. r²SCAN+rVV10 in our DFT code (PAW, 480 eV, dipole correction) relaxed up to 6 Å on each side of the interface, and the same atoms of each slab alone, for up to three pairs of endings. The values are those of the pair with the highest work of separation less the cost of its two cuts, which is the potential's less what the bare slabs gain in DFT. Band edges are those of the unstrained bulk crystals in HSE06, plus any spin–orbit shift from r²SCAN in VASP, lined up by the atoms' potentials in each slab's middle, and followed to the interface along any field there.", "check_against_measurements": {"summary": "The barriers were compared with published measurements on 249 pairs, whatever face was measured and with a pair's two barriers related by its measured gap, and were 0.45 eV off for electrons and 0.53 for holes (root mean square), with the largest misses on wide gaps. Their differences between two substrates under one metal beat predicting none, though for electrons only narrowly without the gaps of over 5 eV, but those between two metals on one substrate didn't: they were 0.44 eV off against 0.38, though 70% of those measured at 0.2 eV or more had the right sign. The works were compared with those of 62 pairs, mostly from liquid drops on ceramics or glass and then raised by 28% (the median by which the solid metals' calculated surface energies exceed their liquids' measured surface tensions), and were 0.76 J/m² too high on average, most of all on nitrides, SiC and diamond, and their differences were worse than predicting none (1.04 against 0.54 J/m²). The dipole is unchecked. Where two metals' barriers were calculated to differ by 0.65 eV or more, the measured difference was typically a third of that, so a ranking of metals is the calculation's, and may not hold in real contacts. The 25 electron barriers that were calculated at 0.6 eV or less, with 1.5 eV or more for holes, were 0.5 eV too low on average. About a fifth of the library was added after this comparison: most of its magnets, ordered alloys and semimetals, every crystal of over 24 atoms, and those with Pr, Nd or a noble gas. Eleven electron barriers with those metals, seven of them Cr's, were then 0.77 eV off, or 0.43 without Cr on BN, which was 2.2 eV too low. Three more were stopped unfinished.", "properties": {"electron barrier": {"bar": "missed, with an error in a change of substrate of 0.63 eV, against a bar of 0.40 and 1.31 for predicting no change", "least_change_taken_as_resolved": "0.65 eV"}, "hole barrier": {"bar": "missed, with an error in a change of substrate of 0.80 eV, against a bar of 0.40 and 1.71 for predicting no change", "least_change_taken_as_resolved": "0.8 eV"}}, "failed": {"a barrier's change between two metals on one substrate": "an error of 0.44 eV, against a bar of 0.40 and 0.38 for predicting no change", "work of separation": "an error in a change of 1.04 J/m², against a bar of 0.45 and 0.54 for predicting no change"}}, "known_limit": "Against measurements of liquid metals on crystals with a gap, this method's works of separation did worse than predicting no change. They are those of ideal, clean faces, and can be many times the measured ones, above all on diamond, SiC and nitrides. Our DFT code often warns that a k-mesh, which is shifted off Γ, lacks the crystal's symmetry. For 107 bulk crystals with that warning, the HSE06 gaps were within 0.1 eV of VASP's. Its effect on the slabs is untested.", "warnings": ["Nothing tests how far the two crystals would react in time, or whether this interface could be grown. Other faces, endings or oxygen contents can give very different values."], "substrate": {"formula": "MoS2", "space_group": "R3m", "lattice_lengths_A": [3.178, 3.178, 18.608], "face": "(0001)", "cells_in_the_ending": 1, "outer_planes_before_relaxing": "S, Mo at 1.6 Å", "on_the_relaxed_bare_face": "each element's outermost atom lies at a depth of 0.0 Å for S and 1.6 Å for Mo", "hse06_gap_eV": 1.41, "r2scan_rvv10_gap_without_spin_orbit_coupling_eV": 1.02, "spin_orbit_coupling_included": true, "bare_ionisation_energy_eV": 5.74, "bare_electron_affinity_eV": 4.32}, "film": {"formula": "Pt", "space_group": "Fm-3m", "lattice_lengths_A": [3.935, 3.935, 3.935], "face": "(111)", "cells_in_the_ending": 1, "outer_planes_before_relaxing": "Pt, Pt at 2.3 Å", "note": "The lattice lengths are the unstrained crystal's, and the bare levels the strained film's.", "bare_work_function_eV": 5.88}, "fit": "4 cells of Pt(111) on 3 of MoS₂(0001), with [1-10] along [10-10], in 26.2 Å² and 60 atoms; the film is strained by −1.1% and −1.1% in the plane and +1.7% along its normal", "values": {"electron_barrier_eV": 0.8, "hole_barrier_eV": 0.62, "work_of_separation_J_per_m2": 1.05, "shortest_distance_across_A": 2.44, "interface_dipole_eV": 0.76}, "standard_errors": {}, "definitions": {"electron_barrier_eV": "The substrate's conduction edge less the Fermi level.", "hole_barrier_eV": "The Fermi level less the substrate's valence edge.", "work_of_separation_J_per_m2": "The energy to part the interface into two relaxed slabs, with the film still strained.", "shortest_distance_across_A": "The shortest distance between an atom of the substrate and one of the film.", "interface_dipole_eV": "How far joining raises the film's levels against the substrate's, from where a common vacuum level puts them."}, "search": ["the learned potential PET-MAD, with D3's dispersion, relaxed 32 placings, and has a work of separation of 1.33 J/m² for this one", "MoS₂ ends, before relaxing and in one cell of its face, in S, Mo at 1.6 Å"], "other_endings": [], "bonding": "shortest distance across 2.44 Å (Pt–S, the film's atom first); contacts within 1.17 times their covalent radii and 0.7 Å of both atoms' shortest: Pt–S 11.4 per nm² at 2.44–2.48 Å", "structure": {"cell_A": [[0.0, 5.504, 0.0], [-4.766, -2.752, 0.0], [0.0, 0.0, 50.4]], "symbols": "S Mo S S Mo S S Mo S S Mo S S Mo S S Mo S S Mo S S Mo S S Mo S S Mo S S Mo S S Mo S Pt Pt Pt Pt Pt Pt Pt Pt Pt Pt Pt Pt Pt Pt Pt Pt Pt Pt Pt Pt Pt Pt Pt Pt", "substrate_atoms": 36, "positions_from_the_learned_potential_A": [[-1.59, 0.93, 7.49], [-1.59, 2.76, 9.04], [-1.59, 0.93, 10.59], [-3.18, 0.0, 13.63], [-3.18, 1.83, 15.18], [-3.18, 0.0, 16.74], [-3.18, 1.83, 19.83], [-1.59, 0.92, 21.39], [-3.18, 1.83, 22.94], [-1.6, 0.93, 25.93], [-1.6, 2.75, 27.52], [-1.6, 0.85, 29.05], [-3.18, -1.83, 7.49], [-3.18, 0.01, 9.04], [-3.18, -1.82, 10.59], [-0.0, 0.0, 13.63], [-0.0, 1.83, 15.18], [-4.77, -2.75, 16.74], [-4.77, -0.92, 19.83], [-3.18, -1.83, 21.39], [-4.77, -0.92, 22.94], [-3.17, 3.66, 25.93], [-3.19, -0.0, 27.49], [-3.24, -1.8, 29.05], [-0.0, 3.68, 7.49], [-0.0, 0.01, 9.04], [-0.0, 3.68, 10.59], [-1.59, 2.75, 13.63], [-1.59, 4.59, 15.18], [-1.59, 2.75, 16.74], [-1.59, 4.59, 19.83], [-0.0, 3.67, 21.39], [-1.59, 4.59, 22.94], [-0.02, 3.66, 25.93], [-0.01, -0.0, 27.49], [-4.72, 0.95, 29.05], [-2.39, 1.42, 42.91], [-3.18, 2.79, 40.59], [-1.6, 0.04, 38.3], [-2.39, 1.41, 36.02], [-3.2, 2.76, 33.73], [-4.04, 1.35, 31.35], [-2.39, -1.33, 42.91], [-3.18, 0.04, 40.59], [-1.6, 2.79, 38.3], [-2.4, -1.34, 36.02], [-3.19, 0.03, 33.69], [-3.95, -1.4, 31.35], [-0.0, 2.8, 42.91], [-0.8, 4.17, 40.59], [-3.98, -1.33, 38.3], [-0.01, 2.79, 36.01], [-0.82, 4.17, 33.72], [-1.62, 2.76, 31.52], [-0.0, 0.05, 42.91], [-0.8, 1.42, 40.59], [-3.98, 1.42, 38.3], [-0.01, 0.04, 35.99], [-0.79, 1.4, 33.72], [-1.61, 0.06, 31.35]], "relaxed_positions_A": [[-1.59, 0.93, 7.49], [-1.59, 2.76, 9.04], [-1.59, 0.93, 10.59], [-3.18, 0.0, 13.63], [-3.18, 1.83, 15.18], [-3.18, 0.0, 16.74], [-3.18, 1.83, 19.83], [-1.59, 0.92, 21.39], [-3.18, 1.83, 22.94], [-1.61, 0.93, 25.94], [-1.6, 2.75, 27.52], [-1.61, 0.85, 29.07], [-3.18, -1.83, 7.49], [-3.18, 0.01, 9.04], [-3.18, -1.82, 10.59], [0.0, 0.0, 13.63], [0.0, 1.83, 15.18], [-4.77, -2.75, 16.74], [-4.77, -0.92, 19.83], [-3.18, -1.83, 21.39], [-4.77, -0.92, 22.94], [-3.18, 3.66, 25.95], [-3.19, -0.0, 27.49], [-3.25, -1.81, 29.07], [-0.0, 3.68, 7.49], [-0.0, 0.01, 9.04], [-0.0, 3.68, 10.59], [-1.59, 2.75, 13.63], [-1.59, 4.59, 15.18], [-1.59, 2.75, 16.74], [-1.59, 4.59, 19.83], [0.0, 3.67, 21.39], [-1.59, 4.59, 22.94], [-0.03, 3.66, 25.95], [-0.02, -0.0, 27.48], [-4.73, 0.95, 29.06], [-2.34, 1.51, 42.96], [-3.13, 2.88, 40.63], [-1.55, 0.13, 38.35], [-2.36, 1.46, 36.06], [-3.21, 2.76, 33.78], [-4.07, 1.29, 31.39], [-2.34, -1.25, 42.96], [-3.13, 0.13, 40.63], [-1.55, 2.88, 38.35], [-2.37, -1.28, 36.06], [-3.19, 0.03, 33.75], [-3.97, -1.45, 31.39], [0.04, 2.88, 42.96], [-0.75, 4.26, 40.63], [-3.93, -1.25, 38.35], [0.02, 2.85, 36.06], [-0.83, 4.17, 33.76], [-1.64, 2.71, 31.56], [0.04, 0.13, 42.96], [-0.75, 1.5, 40.63], [-3.93, 1.5, 38.35], [0.02, 0.09, 36.06], [-0.78, 1.4, 33.78], [-1.64, 0.01, 31.4]], "largest_force_eV_per_A": 0.023}, "run_times": ["structure search with the learned potential PET-MAD and D3 (60 atoms): 102 s on 16 vCPUs (AMD EPYC).", "r²SCAN+rVV10 potentials and edges of a bulk crystal in our DFT code (3 atoms): 9 s on 16 vCPUs (AMD EPYC).", "HSE06 band edges of a bulk crystal in our DFT code (3 atoms): 17 s on 16 vCPUs (AMD EPYC).", "r²SCAN+rVV10 relaxation of a slab in our DFT code, 3 runs (24 to 60 atoms): 31 to 220 s each on 16 vCPUs (AMD EPYC, Intel Xeon).", "r²SCAN+rVV10 single point of a slab in our DFT code, 3 runs (24 to 60 atoms): 35 to 278 s each on 16 vCPUs (AMD EPYC, Intel Xeon)."]}